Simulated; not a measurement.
{"formula": "Zr5TiIr6", "space_group": "C2/m", "property": "Bader charges", "method": {"name": "r²SCAN, with Bader's analysis of the density", "program": "our DFT code", "known_error": "In our tests on over 100 crystals, our DFT code's and VASP's mean charges of an element differed by 0.01 e in the median, and by about 0.3 e at most, in perchlorates, where our DFT code's match a calculation with all the electrons."}, "notes": ["Sites are numbered by element in the order of the structure's list, and are given only where an element's atoms differ by 0.05 e or more.", "A Bader charge is not an oxidation state: in a salt it's usually smaller, and in an alloy it also counts how the atoms share the space.", "Our own script averages the atoms' charges, and gives any maximum of the density on a bond between two like atoms of a non-metal or metalloid to those atoms.", "Electrons between the atoms, as in an electride, count as an atom's unless the density has a maximum there.", "The values leave out spin–orbit coupling."], "values": {"mean_charges_e": {"Zr": 1.74, "Ti": 1.58, "Ir": -1.71}, "charges_of_unlike_sites_e": {"Ir1": -1.85, "Ir2": -1.86, "Ir3": -1.42}, "mean_basin_volumes_Å3": {"Zr": 12.8, "Ti": 8.8, "Ir": 23.3}}, "structure": {"cell": {"a": 15.381, "b": 4.389, "c": 6.446, "beta": 102.08}, "sites": [["Zr", "2a", 0, 0, 0], ["Zr", "4i", 0.3261, 0, 0.4133], ["Zr", "4i", 0.3245, 0, 0.912], ["Ti", "2c", 0, 0, 0.5], ["Ir", "4i", 0.1413, 0, 0.3257], ["Ir", "4i", 0.1418, 0, 0.8159], ["Ir", "4i", 0.4998, 0, 0.2645]], "relaxed_in": "r²SCAN", "starting_structure": "a guess, made by putting other elements into another crystal's structure, and relaxing or resizing it with learned potentials"}, "ground_state": {"method": "r²SCAN", "program": "our DFT code", "energy_above_hull_meV_per_atom": 4, "magnetic_order": "none"}, "run_times": {"this_property": ["Our DFT code, r²SCAN single point with Bader charges (12 atoms, 540 k-points): 24 s on 16 vCPUs (AMD EPYC)."]}}